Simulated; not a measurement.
{"formula": "Y4Si3S12", "space_group": "P2_1/c", "property": "Bader charges", "method": {"name": "r²SCAN, with Bader's analysis of the density", "program": "our DFT code", "known_error": "In our tests on over 100 crystals, our DFT code's and VASP's mean charges of an element differed by 0.01 e in the median, and by about 0.3 e at most, in perchlorates, where our DFT code's match a calculation with all the electrons."}, "notes": ["Sites are numbered by element in the order of the structure's list, and are given only where an element's atoms differ by 0.05 e or more.", "A Bader charge is not an oxidation state: in a salt it's usually smaller, and in an alloy it also counts how the atoms share the space.", "Our own script averages the atoms' charges, and gives any maximum of the density on a bond between two like atoms of a non-metal or metalloid to those atoms.", "The remaining notes are on the crystal's structure and ground state.", "The gap in r²SCAN is typically 20 to 30% too narrow, by our tests."], "caution": "The crystal's structure or ground state is in some doubt; see the notes after the results.", "values": {"mean_charges_e": {"Y": 2.07, "Si": 2.73, "S": -1.37}, "charges_of_unlike_sites_e": {"S1": -1.39, "S2": -1.38, "S3": -1.35, "S4": -1.37, "S5": -1.33, "S6": -1.38, "S7": -1.38, "S8": -1.41, "S9": -1.38, "S10": -1.39, "S11": -1.35, "S12": -1.35}, "mean_basin_volumes_Å3": {"Y": 15.0, "Si": 5.3, "S": 30.1}}, "structure": {"cell": {"a": 9.898, "b": 11.045, "c": 17.18, "beta": 110.77}, "sites": [["Y", "4e", 0.0163, 0.0179, 0.1253], ["Y", "4e", 0.1055, 0.6256, 0.1338], ["Y", "4e", 0.3153, 0.6502, 0.9411], ["Y", "4e", 0.4694, 0.2384, 0.2897], ["Si", "4e", 0.0248, 0.2154, 0.7331], ["Si", "4e", 0.2577, 0.6191, 0.5599], ["Si", "4e", 0.3992, 0.0509, 0.6187], ["S", "4e", 0.0654, 0.5432, 0.8139], ["S", "4e", 0.0976, 0.7418, 0.487], ["S", "4e", 0.1051, 0.2115, 0.8637], ["S", "4e", 0.1573, 0.6647, 0.3134], ["S", "4e", 0.1833, 0.0554, 0.0264], ["S", "4e", 0.188, 0.22, 0.1918], ["S", "4e", 0.1931, 0.0238, 0.5262], ["S", "4e", 0.2653, 0.6525, 0.6838], ["S", "4e", 0.382, 0.5239, 0.2295], ["S", "4e", 0.4463, 0.0641, 0.4062], ["S", "4e", 0.4587, 0.6571, 0.5527], ["S", "4e", 0.4784, 0.2276, 0.628]], "relaxed_in": "r²SCAN", "starting_structure": "a guess, made by putting other elements into another crystal's structure, and relaxing or resizing it with learned potentials"}, "ground_state": {"method": "r²SCAN", "program": "our DFT code", "energy_above_hull_meV_per_atom": 0, "magnetic_order": "none"}, "notes_on_the_results": {"notes": ["The remaining notes are on the crystal's structure and ground state.", "Learned potentials relaxed some other structures of this formula and put them higher, and DFT didn't calculate them, so one may still be lower."]}, "run_times": {"this_property": ["Our DFT code, r²SCAN single point with Bader charges (76 atoms, 24 k-points): 2.0 min on 16 vCPUs (Intel Xeon)."]}}